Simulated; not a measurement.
{"material": "Pmc2₁ AlInN₂(010) [wurtzite (10-10)] on I-42m Ag₂ZnSnS₄(001)", "family": "junctions of semiconductors and insulators", "design": {"substrate": "Ag2ZnSnS4", "film": "AlInN2", "fit": 1}, "method": "One abrupt interface between two stoichiometric slabs in vacuum, at 0 K, with the film strained to the substrate. Indices are on the axes of each space group's standard setting. Each crystal was relaxed beforehand in r²SCAN+rVV10 in VASP. The learned potential PET-MAD ranked its faces and endings, and with D3 chose the arrangement, and but for magnetic metals and some other magnets set the film's thinning and inner displacements and each slab's far face, which DFT holds as they are. r²SCAN+rVV10 in our DFT code (PAW, 480 eV, dipole correction) relaxed up to 6 Å on each side of the interface, and the same atoms of each slab alone, for up to three pairs of endings. The values are those of the pair with the highest work of separation less the cost of its two cuts, which is the potential's less what the bare slabs gain in DFT. Band edges are those of the unstrained bulk crystals in HSE06, plus any spin–orbit shift from r²SCAN in VASP, lined up by the atoms' potentials in each slab's middle, and followed to the interface along any field there.", "check_against_measurements": {"summary": "The valence offsets were compared with published measurements on 103 pairs, whatever face was measured, and the conduction offsets on 40, many of them derived from measured gaps. They were 0.91 and 0.93 eV off (root mean square). Half of the valence offsets were within 0.38 eV, but 19 missed by over 1 eV, and the worst by 3.9 eV. Sorted afterwards, those with a face that is said to be made neutral by a partly filled plane, or with a warning of a field, did no better than predicting no change, and those with a gap of over 6 eV were about 1.2 eV off. The work and the dipole are unchecked. About a fifth of the library was added after this comparison: most of its magnets, ordered alloys and semimetals, every crystal of over 24 atoms, and those with Pr, Nd or a noble gas.", "properties": {"valence offset": {"bar": "missed, with a mean error in a change of 0.92 eV, against a bar of 0.35 and 1.76 for predicting no change", "least_change_taken_as_resolved": "0.95 eV"}, "conduction offset": {"bar": "missed, with a mean error in a change of 0.70 eV, against a bar of 0.35 and 1.42 for predicting no change", "least_change_taken_as_resolved": "0.95 eV"}}}, "warnings": ["Under this face, AlInN₂'s ordered cell has planes with unlike shares of In and Al, where a random alloy's are alike. So its bare levels and the values belong to this ordering and ending, and needn't be the alloy's.", "AlInN₂ is a small ordered cell, which stands for a crystal whose mixed atoms are usually disordered. Its gap and band edges may differ from a random one's by a few tenths of an eV.", "Nothing tests how far the two crystals would react in time, or whether this interface could be grown. Other faces, endings or oxygen contents can give very different values."], "caution": "Some of these results are doubtful; see the notes after them.", "substrate": {"formula": "Ag2ZnSnS4", "space_group": "I-42m", "lattice_lengths_A": [5.451, 5.451, 12.152], "face": "(001)", "cells_in_the_ending": 1, "outer_planes_before_relaxing": "Ag, S₂ at 1.6 Å (the cut goes through a plane of Ag₂, and leaves it partly filled, with Ag)", "on_the_relaxed_bare_face": "each element's outermost atom lies at a depth of 0.0 Å for Ag, 0.4 Å for S, 1.8 Å for Zn and 1.9 Å for Sn", "hse06_gap_eV": 1.32, "r2scan_rvv10_gap_without_spin_orbit_coupling_eV": 0.64, "spin_orbit_coupling_included": true, "bare_ionisation_energy_eV": 5.62, "bare_electron_affinity_eV": 4.3}, "film": {"formula": "AlInN2", "space_group": "Pmc2_1", "lattice_lengths_A": [3.288, 5.762, 5.368], "face": "(010)", "cells_in_the_ending": 1, "outer_planes_before_relaxing": "InN, AlN at 1.0 Å, AlN at 2.7 Å", "on_the_relaxed_bare_face": "each element's outermost atom lies at a depth of 0.0 Å for N, 0.1 Å for In and 0.8 Å for Al", "note": "The lattice lengths are the unstrained crystal's, and the bare levels the strained film's.", "hse06_gap_eV": 2.51, "r2scan_rvv10_gap_without_spin_orbit_coupling_eV": 1.75, "spin_orbit_coupling_included": true, "bare_ionisation_energy_eV": 6.1, "bare_electron_affinity_eV": 3.59}, "fit": "5 cells of AlInN₂(010) on 3 of Ag₂ZnSnS₄(001), with [001] along [100], in 89.1 Å² and 256 atoms; the film is strained by +1.5% and −0.5% in the plane and −0.2% along its normal", "values": {"valence_offset_eV": -0.51, "conduction_offset_eV": 0.68, "work_of_separation_J_per_m2": 1.05, "shortest_distance_across_A": 2.15, "interface_dipole_eV": -0.03, "alignment": "straddling (type I), with the lower conduction edge in Ag₂ZnSnS₄ and the higher valence edge in Ag₂ZnSnS₄"}, "standard_errors": {}, "definitions": {"valence_offset_eV": "The film's valence edge less the substrate's.", "conduction_offset_eV": "The film's conduction edge less the substrate's.", "work_of_separation_J_per_m2": "The energy to part the interface into two relaxed slabs, with the film still strained.", "shortest_distance_across_A": "The shortest distance between an atom of the substrate and one of the film.", "interface_dipole_eV": "How far joining raises the film's levels against the substrate's, from where a common vacuum level puts them."}, "search": ["the learned potential PET-MAD, with D3's dispersion, relaxed 32 placings, and has a work of separation of 1.03 J/m² for this one", "Ag₂ZnSnS₄ ends, before relaxing and in one cell of its face, in Ag, S₂ at 1.6 Å (the cut goes through a plane of Ag₂, and leaves it partly filled, with Ag)", "AlInN₂ ends, before relaxing and in one cell of its face, in InN, AlN at 1.0 Å, AlN at 2.7 Å", "AlInN₂'s indices are on its ordered cell's axes, and its (010) is the (10-10) face of its parent wurtzite"], "other_endings": [], "bonding": "shortest distance across 2.15 Å (N–Ag, the film's atom first); contacts within 1.17 times their covalent radii and 0.7 Å of both atoms' shortest: N–Ag 3.4 per nm² at 2.15–2.22 Å, In–S 1.1 per nm² at 2.88 Å, Al–Ag 2.2 per nm² at 2.88–2.89 Å", "structure": {"cell_A": [[5.451, 0.0, 0.0], [0.0, 16.352, 0.0], [0.0, 0.0, 60.48]], "symbols": "Ag S S Zn Sn S S Ag Ag S S Zn Sn S S Ag Ag S S Zn Sn S S Ag Ag S S Zn Sn S S Ag Ag S S Zn Sn S S Ag Ag S S Zn Sn S S Ag Ag S S Zn Sn S S Ag Ag S S Zn Sn S S Ag Ag S S Zn Sn S S Ag Ag S S Zn Sn S S Ag Ag S S Zn Sn S S Ag Ag S S Zn Sn S S Ag In N Al N N Al N In In N Al N N Al N In In N Al N N Al N In In N Al N N Al N In In N Al N N Al N In In N Al N N Al N In In N Al N N Al N In In N Al N N Al N In In N Al N N Al N In In N Al N N Al N In In N Al N N Al N In In N Al N N Al N In In N Al N N Al N In In N Al N N Al N In In N Al N N Al N In In N Al N N Al N In In N Al N N Al N In In N Al N N Al N In In N Al N N Al N In In N Al N N Al N In", "substrate_atoms": 96, "positions_from_the_learned_potential_A": [[2.72, 0.0, 7.63], [1.13, 1.62, 8.04], [4.31, 3.84, 8.04], [2.72, 2.73, 9.43], [5.45, 0.0, 9.49], [4.03, 1.4, 10.88], [1.42, 4.07, 10.88], [0.0, 2.73, 12.52], [2.73, 0.0, 12.52], [4.12, 4.12, 14.16], [1.33, 1.33, 14.16], [0.0, 0.0, 15.56], [2.73, 2.73, 15.56], [1.33, 4.12, 16.95], [4.12, 1.33, 16.95], [2.73, 0.0, 18.59], [0.0, 2.73, 18.59], [1.4, 1.4, 20.23], [4.05, 4.05, 20.23], [2.73, 2.73, 21.63], [0.0, 0.0, 21.63], [4.05, 1.4, 23.03], [1.4, 4.05, 23.03], [0.0, 2.73, 24.67], [2.73, 0.0, 24.67], [4.15, 4.1, 26.33], [1.28, 1.3, 26.34], [0.0, 16.34, 27.84], [2.69, 2.71, 27.69], [1.56, 4.31, 29.05], [3.98, 1.28, 29.25], [5.36, 2.89, 30.33], [2.72, 5.46, 7.63], [1.13, 7.08, 8.04], [4.31, 9.29, 8.04], [2.72, 8.18, 9.43], [5.45, 5.45, 9.49], [4.03, 6.85, 10.88], [1.42, 9.52, 10.88], [0.0, 8.18, 12.52], [2.73, 5.45, 12.52], [4.12, 9.57, 14.16], [1.33, 6.78, 14.16], [0.0, 5.45, 15.56], [2.73, 8.18, 15.56], [1.33, 9.57, 16.95], [4.12, 6.78, 16.95], [2.73, 5.45, 18.59], [0.0, 8.18, 18.59], [1.4, 6.85, 20.23], [4.05, 9.5, 20.23], [2.73, 8.18, 21.63], [0.0, 5.45, 21.63], [4.05, 6.85, 23.03], [1.4, 9.5, 23.03], [0.0, 8.18, 24.67], [2.73, 5.45, 24.67], [4.15, 9.55, 26.29], [1.28, 6.76, 26.3], [5.44, 5.43, 27.76], [2.7, 8.18, 27.66], [1.47, 9.68, 29.05], [3.93, 6.7, 29.2], [0.5, 7.77, 30.18], [2.72, 10.91, 7.63], [1.13, 12.53, 8.04], [4.31, 14.74, 8.04], [2.72, 13.63, 9.43], [5.45, 10.91, 9.49], [4.03, 12.3, 10.88], [1.42, 14.97, 10.88], [0.0, 13.63, 12.52], [2.73, 10.9, 12.52], [4.12, 15.02, 14.16], [1.33, 12.23, 14.16], [0.0, 10.9, 15.56], [2.73, 13.63, 15.56], [1.33, 15.02, 16.95], [4.12, 12.23, 16.95], [2.73, 10.9, 18.59], [0.0, 13.63, 18.59], [1.4, 12.3, 20.23], [4.05, 14.96, 20.23], [2.73, 13.63, 21.63], [0.0, 10.9, 21.63], [4.05, 12.3, 23.03], [1.4, 14.96, 23.03], [0.0, 13.63, 24.67], [2.73, 10.9, 24.67], [4.16, 15.06, 26.33], [1.28, 12.22, 26.29], [5.44, 10.88, 27.73], [2.67, 13.68, 27.64], [1.48, 15.12, 29.13], [3.86, 12.09, 29.06], [5.45, 13.3, 30.28], [0.22, 6.81, 52.68], [3.64, 6.81, 52.85], [3.14, 8.44, 52.07], [1.25, 8.44, 51.84], [3.99, 8.44, 50.31], [0.42, 8.44, 50.1], [0.98, 6.81, 49.28], [3.17, 6.81, 49.22], [0.43, 6.81, 47.19], [3.69, 6.8, 47.11], [3.15, 8.44, 46.25], [1.26, 8.45, 46.1], [3.98, 8.45, 44.56], [0.42, 8.44, 44.41], [0.96, 6.8, 43.54], [3.15, 6.81, 43.46], [0.43, 6.81, 41.44], [3.69, 6.8, 41.36], [3.15, 8.44, 40.5], [1.26, 8.45, 40.35], [3.98, 8.45, 38.81], [0.42, 8.44, 38.66], [0.96, 6.8, 37.79], [3.15, 6.81, 37.71], [0.43, 6.8, 35.71], [3.7, 6.8, 35.61], [3.14, 8.42, 34.78], [1.25, 8.43, 34.65], [3.98, 8.42, 33.03], [0.44, 8.45, 32.93], [0.99, 6.81, 32.11], [3.1, 6.8, 31.94], [0.22, 10.08, 52.68], [3.64, 10.08, 52.85], [3.14, 11.71, 52.07], [1.25, 11.71, 51.84], [3.99, 11.71, 50.31], [0.42, 11.71, 50.1], [0.98, 10.08, 49.28], [3.17, 10.08, 49.22], [0.43, 10.08, 47.19], [3.69, 10.07, 47.11], [3.15, 11.71, 46.25], [1.26, 11.72, 46.1], [3.98, 11.72, 44.56], [0.42, 11.71, 44.41], [0.96, 10.07, 43.54], [3.15, 10.08, 43.46], [0.43, 10.08, 41.44], [3.69, 10.07, 41.36], [3.15, 11.71, 40.5], [1.26, 11.72, 40.35], [3.98, 11.72, 38.81], [0.42, 11.71, 38.66], [0.96, 10.07, 37.79], [3.15, 10.08, 37.71], [0.43, 10.08, 35.71], [3.69, 10.07, 35.61], [3.15, 11.72, 34.8], [1.26, 11.72, 34.65], [3.99, 11.71, 33.08], [0.44, 11.7, 32.92], [0.94, 10.08, 32.15], [3.0, 10.08, 32.17], [0.22, 13.35, 52.68], [3.64, 13.35, 52.85], [3.14, 14.98, 52.07], [1.25, 14.98, 51.84], [3.99, 14.98, 50.31], [0.42, 14.98, 50.1], [0.98, 13.35, 49.28], [3.17, 13.35, 49.22], [0.43, 13.35, 47.19], [3.69, 13.35, 47.11], [3.15, 14.98, 46.25], [1.26, 14.99, 46.1], [3.98, 14.99, 44.56], [0.42, 14.98, 44.41], [0.96, 13.34, 43.54], [3.15, 13.35, 43.46], [0.43, 13.35, 41.44], [3.69, 13.35, 41.36], [3.15, 14.98, 40.5], [1.26, 14.99, 40.35], [3.98, 14.99, 38.81], [0.42, 14.98, 38.66], [0.96, 13.34, 37.79], [3.15, 13.35, 37.71], [0.44, 13.36, 35.71], [3.7, 13.36, 35.62], [3.15, 14.99, 34.77], [1.26, 14.99, 34.63], [3.99, 15.01, 33.03], [0.46, 15.03, 32.89], [1.01, 13.35, 32.16], [3.11, 13.34, 32.06], [0.22, 0.27, 52.68], [3.64, 0.26, 52.85], [3.14, 1.9, 52.07], [1.25, 1.9, 51.84], [3.99, 1.9, 50.31], [0.42, 1.9, 50.1], [0.98, 0.27, 49.28], [3.17, 0.27, 49.22], [0.43, 0.27, 47.19], [3.69, 0.26, 47.11], [3.15, 1.9, 46.25], [1.26, 1.91, 46.1], [3.98, 1.91, 44.56], [0.42, 1.9, 44.41], [0.96, 0.26, 43.54], [3.15, 0.27, 43.46], [0.43, 0.27, 41.44], [3.69, 0.26, 41.36], [3.15, 1.9, 40.5], [1.26, 1.91, 40.35], [3.98, 1.91, 38.81], [0.42, 1.9, 38.66], [0.96, 0.26, 37.79], [3.15, 0.27, 37.71], [0.43, 0.26, 35.71], [3.7, 0.26, 35.62], [3.14, 1.89, 34.79], [1.25, 1.9, 34.66], [3.97, 1.87, 33.08], [0.43, 1.85, 32.94], [0.96, 0.28, 32.09], [3.04, 0.28, 32.01], [0.22, 3.54, 52.68], [3.64, 3.54, 52.85], [3.14, 5.17, 52.07], [1.25, 5.17, 51.84], [3.99, 5.17, 50.31], [0.42, 5.17, 50.1], [0.98, 3.54, 49.28], [3.17, 3.54, 49.22], [0.43, 3.54, 47.19], [3.69, 3.53, 47.11], [3.15, 5.17, 46.25], [1.26, 5.18, 46.1], [3.98, 5.18, 44.56], [0.42, 5.17, 44.41], [0.96, 3.53, 43.54], [3.15, 3.54, 43.46], [0.43, 3.54, 41.44], [3.69, 3.53, 41.36], [3.15, 5.17, 40.5], [1.26, 5.18, 40.35], [3.98, 5.18, 38.81], [0.42, 5.17, 38.66], [0.96, 3.53, 37.79], [3.15, 3.54, 37.71], [0.43, 3.54, 35.7], [3.69, 3.55, 35.61], [3.14, 5.18, 34.76], [1.25, 5.18, 34.61], [3.97, 5.19, 33.01], [0.43, 5.18, 32.88], [0.94, 3.51, 32.16], [3.05, 3.51, 32.1]], "relaxed_positions_A": [[2.72, 0.0, 7.63], [1.13, 1.62, 8.04], [4.31, 3.84, 8.04], [2.72, 2.73, 9.43], [5.45, 0.0, 9.49], [4.03, 1.4, 10.88], [1.42, 4.07, 10.88], [0.0, 2.73, 12.52], [2.73, 0.0, 12.52], [4.12, 4.12, 14.16], [1.33, 1.33, 14.16], [0.0, 0.0, 15.56], [2.73, 2.73, 15.56], [1.33, 4.12, 16.95], [4.12, 1.33, 16.95], [2.73, 0.0, 18.59], [0.0, 2.73, 18.59], [1.4, 1.4, 20.23], [4.05, 4.05, 20.23], [2.73, 2.73, 21.63], [0.0, 0.0, 21.63], [4.05, 1.4, 23.03], [1.4, 4.05, 23.03], [0.0, 2.73, 24.67], [2.73, 0.0, 24.67], [4.16, 4.1, 26.32], [1.28, 1.3, 26.34], [0.01, 16.34, 27.85], [2.7, 2.71, 27.67], [1.57, 4.29, 29.04], [3.97, 1.28, 29.25], [5.34, 2.93, 30.32], [2.72, 5.46, 7.63], [1.13, 7.08, 8.04], [4.31, 9.29, 8.04], [2.72, 8.18, 9.43], [5.45, 5.45, 9.49], [4.03, 6.85, 10.88], [1.42, 9.52, 10.88], [0.0, 8.18, 12.52], [2.73, 5.45, 12.52], [4.12, 9.57, 14.16], [1.33, 6.78, 14.16], [0.0, 5.45, 15.56], [2.73, 8.18, 15.56], [1.33, 9.57, 16.95], [4.12, 6.78, 16.95], [2.73, 5.45, 18.59], [0.0, 8.18, 18.59], [1.4, 6.85, 20.23], [4.05, 9.5, 20.23], [2.73, 8.18, 21.63], [0.0, 5.45, 21.63], [4.05, 6.85, 23.03], [1.4, 9.5, 23.03], [0.0, 8.18, 24.67], [2.73, 5.45, 24.67], [4.15, 9.56, 26.3], [1.28, 6.76, 26.3], [5.45, 5.43, 27.77], [2.69, 8.19, 27.66], [1.48, 9.66, 29.08], [3.9, 6.68, 29.19], [0.47, 7.69, 30.14], [2.72, 10.91, 7.63], [1.13, 12.53, 8.04], [4.31, 14.74, 8.04], [2.72, 13.63, 9.43], [5.45, 10.91, 9.49], [4.03, 12.3, 10.88], [1.42, 14.97, 10.88], [0.0, 13.63, 12.52], [2.73, 10.9, 12.52], [4.12, 15.02, 14.16], [1.33, 12.23, 14.16], [0.0, 10.9, 15.56], [2.73, 13.63, 15.56], [1.33, 15.02, 16.95], [4.12, 12.23, 16.95], [2.73, 10.9, 18.59], [0.0, 13.63, 18.59], [1.4, 12.3, 20.23], [4.05, 14.96, 20.23], [2.73, 13.63, 21.63], [0.0, 10.9, 21.63], [4.05, 12.3, 23.03], [1.4, 14.96, 23.03], [0.0, 13.63, 24.67], [2.73, 10.9, 24.67], [4.17, 15.06, 26.34], [1.28, 12.22, 26.29], [5.44, 10.88, 27.75], [2.66, 13.68, 27.63], [1.49, 15.11, 29.15], [3.84, 12.09, 29.08], [5.44, 13.32, 30.27], [0.22, 6.81, 52.69], [3.63, 6.81, 52.86], [3.14, 8.44, 52.08], [1.25, 8.44, 51.85], [3.99, 8.44, 50.32], [0.42, 8.44, 50.11], [0.97, 6.81, 49.29], [3.17, 6.81, 49.23], [0.42, 6.81, 47.2], [3.68, 6.81, 47.12], [3.15, 8.44, 46.26], [1.25, 8.45, 46.11], [3.97, 8.45, 44.57], [0.42, 8.44, 44.42], [0.95, 6.81, 43.55], [3.15, 6.81, 43.47], [0.42, 6.81, 41.45], [3.68, 6.81, 41.37], [3.15, 8.44, 40.51], [1.25, 8.45, 40.36], [3.97, 8.45, 38.82], [0.42, 8.44, 38.67], [0.95, 6.81, 37.8], [3.15, 6.81, 37.72], [0.43, 6.8, 35.71], [3.69, 6.8, 35.62], [3.14, 8.43, 34.77], [1.25, 8.43, 34.65], [3.98, 8.43, 33.03], [0.44, 8.46, 32.93], [1.0, 6.82, 32.11], [3.1, 6.81, 31.95], [0.22, 10.08, 52.69], [3.63, 10.08, 52.86], [3.14, 11.71, 52.08], [1.25, 11.71, 51.85], [3.99, 11.71, 50.32], [0.42, 11.72, 50.11], [0.97, 10.08, 49.29], [3.17, 10.08, 49.23], [0.42, 10.08, 47.2], [3.68, 10.08, 47.12], [3.15, 11.71, 46.26], [1.25, 11.72, 46.11], [3.97, 11.72, 44.57], [0.42, 11.71, 44.42], [0.95, 10.08, 43.55], [3.15, 10.08, 43.47], [0.42, 10.08, 41.45], [3.68, 10.08, 41.37], [3.15, 11.71, 40.51], [1.25, 11.72, 40.36], [3.97, 11.72, 38.82], [0.42, 11.71, 38.67], [0.95, 10.08, 37.8], [3.15, 10.08, 37.72], [0.43, 10.08, 35.71], [3.69, 10.07, 35.62], [3.14, 11.72, 34.8], [1.26, 11.72, 34.66], [3.99, 11.72, 33.08], [0.44, 11.7, 32.92], [0.94, 10.09, 32.16], [3.01, 10.09, 32.14], [0.22, 13.35, 52.69], [3.63, 13.35, 52.86], [3.14, 14.98, 52.08], [1.25, 14.98, 51.85], [3.99, 14.99, 50.32], [0.42, 14.99, 50.11], [0.97, 13.35, 49.29], [3.17, 13.35, 49.23], [0.42, 13.35, 47.2], [3.68, 13.35, 47.12], [3.15, 14.98, 46.26], [1.25, 14.99, 46.11], [3.97, 14.99, 44.57], [0.42, 14.98, 44.42], [0.95, 13.35, 43.55], [3.15, 13.35, 43.47], [0.42, 13.35, 41.45], [3.68, 13.35, 41.37], [3.15, 14.98, 40.51], [1.25, 14.99, 40.36], [3.97, 14.99, 38.82], [0.42, 14.98, 38.67], [0.95, 13.35, 37.8], [3.15, 13.35, 37.72], [0.43, 13.36, 35.7], [3.69, 13.36, 35.62], [3.14, 15.0, 34.76], [1.26, 14.99, 34.62], [3.99, 15.01, 33.02], [0.46, 15.03, 32.88], [1.01, 13.35, 32.16], [3.12, 13.34, 32.03], [0.22, 0.27, 52.69], [3.63, 0.27, 52.86], [3.14, 1.9, 52.08], [1.25, 1.9, 51.85], [3.99, 1.9, 50.32], [0.42, 1.9, 50.11], [0.97, 0.27, 49.29], [3.17, 0.27, 49.23], [0.42, 0.27, 47.2], [3.68, 0.27, 47.12], [3.15, 1.9, 46.26], [1.25, 1.91, 46.11], [3.97, 1.91, 44.57], [0.42, 1.9, 44.42], [0.95, 0.26, 43.55], [3.15, 0.27, 43.47], [0.42, 0.27, 41.45], [3.68, 0.27, 41.37], [3.15, 1.9, 40.51], [1.25, 1.91, 40.36], [3.97, 1.91, 38.82], [0.42, 1.9, 38.67], [0.95, 0.26, 37.8], [3.15, 0.27, 37.72], [0.42, 0.26, 35.71], [3.69, 0.26, 35.63], [3.13, 1.9, 34.79], [1.25, 1.9, 34.66], [3.96, 1.88, 33.09], [0.43, 1.86, 32.94], [0.96, 0.29, 32.09], [3.04, 0.29, 32.0], [0.22, 3.54, 52.69], [3.63, 3.54, 52.86], [3.14, 5.17, 52.08], [1.25, 5.17, 51.85], [3.99, 5.17, 50.32], [0.42, 5.17, 50.11], [0.97, 3.54, 49.29], [3.17, 3.54, 49.23], [0.42, 3.54, 47.2], [3.68, 3.54, 47.12], [3.15, 5.17, 46.26], [1.25, 5.18, 46.11], [3.97, 5.18, 44.57], [0.42, 5.17, 44.42], [0.95, 3.54, 43.55], [3.15, 3.54, 43.47], [0.42, 3.54, 41.45], [3.68, 3.54, 41.37], [3.15, 5.17, 40.51], [1.25, 5.18, 40.36], [3.97, 5.18, 38.82], [0.42, 5.17, 38.67], [0.95, 3.54, 37.8], [3.15, 3.54, 37.72], [0.42, 3.55, 35.7], [3.68, 3.55, 35.62], [3.13, 5.18, 34.75], [1.25, 5.18, 34.6], [3.97, 5.18, 33.01], [0.43, 5.18, 32.87], [0.94, 3.52, 32.15], [3.06, 3.51, 32.06]], "largest_force_eV_per_A": 0.047}, "notes_on_the_results": {"known_limit": "Our DFT code often warns that a k-mesh, which is shifted off Γ, lacks the crystal's symmetry. For 107 bulk crystals with that warning, the HSE06 gaps were within 0.1 eV of VASP's. Its effect on the slabs is untested. ", "warnings": ["Ag₂ZnSnS₄'s bare levels, and so the dipole, are those of its partly filled plane, and may be far from a real surface's. So may the line-up, where the crystals hardly bond."]}, "run_times": ["structure search with the learned potential PET-MAD and D3 (256 atoms): 638 s on 16 vCPUs (AMD EPYC).", "r²SCAN+rVV10 potentials and edges of a bulk crystal in our DFT code, 2 runs (8 atoms): 5 s each on 16 vCPUs (AMD EPYC).", "HSE06 band edges of a bulk crystal in our DFT code, 2 runs (8 atoms): 9 to 12 s each on 16 vCPUs (AMD EPYC).", "r²SCAN+rVV10 relaxation of a slab in our DFT code, 3 runs (96 to 256 atoms): 112 to 1,666 s each on 16 vCPUs (Intel Xeon).", "r²SCAN+rVV10 single point of a slab in our DFT code, 3 runs (96 to 256 atoms): 100 to 524 s each on 16 vCPUs (Intel Xeon)."]}